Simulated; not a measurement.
{"property": "nucleation of a metal on a surface: a small cluster, flat against heaped", "metal": "Au", "atoms": 3, "substrate": "Cu(100)", "series": ["Au clusters on Cu(100), by the number of atoms", "Clusters of 3 atoms on Cu(100), by the metal", "Clusters of 3 Au atoms, by the substrate"], "slab": "The slab was cut from the bulk crystal, and its lowest 32 atoms are held. Its cell has 80 atoms.", "method": "Plane-wave PAW DFT, with a dipole correction, a 3×3 k-mesh and 0.15 eV of Gaussian smearing, from which the energies are extrapolated to none. r²SCAN+rVV10 (cutoff 450 eV) chose the structures. RPBE (420 eV) and PBEsol (420 eV) relaxed those again wherever they give a value, with no wider search. Each of these has its own lattice constant. In the DFT code each final energy had a search for lower electronic states with collinear spins, which doesn't try every magnetic order. There is no spin–orbit, zero-point or thermal term, and no vibrations were calculated. The free atom is in each method's lowest state, which needn't be the real atom's.", "search": "The learned potentials PET-MAD-S v1.6.0 and PET-OMat-S v1.0.0 (with D3) relaxed 200 random, grown and altered starts, and any that split or came within 4.3 Å of its periodic image was dropped. r²SCAN+rVV10 at 450 eV on a 2×2 k-mesh shifted off Γ began to relax 12 of their low structures, and went on with 6, of which 3 had the full settings. A potential also chose some of the relaxations' steps, but every structure here ends on DFT's own forces (at most 0.06 eV/Å, or 0.08 in the other relaxed methods).", "definitions": "A cluster is heaped if an atom sits on top of others, or stands over 1.2 Å above one and clearly further from the slab, so an upright one counts. Any other is called flat, and can be tilted, puckered or even three-dimensional. Either may be a saddle. One under which a bond of the slab has parted counts apart, as reacted. Reactions, alloying and defects weren't searched for. But for their difference, the energies are of the lower of flat and heaped, and a positive binding is a gain.", "known_errors": "This method missed our own marks against measurements. In r²SCAN+rVV10, dimers' binding on metals had a median error of 47% (0.09 eV; always guessing the measured median gives 34%), too strong in 6 of 14, with the right sign in 10 of 11 changes over 0.1 eV. Lone atoms' binding, nearly all on metals, had a median error of 26% (0.53 eV; always guessing the measured median gives 15%), too strong in 21 of 26, with the right sign in 48 of 62 changes over 0.1 eV. Whether the flat cluster of six is the lower gave the observed wetting in 50 of 59 pairs, and wrongly said 'wets' in 9 and 'does not wet' in 0, while guessing that metals alone are wetted gets 50. No nitride, silica or passivated face was among these. A search of twice the effort from another seed, on 25 random pairs of this sort, ended over 0.1 eV lower for 8 of 129 structures and as much higher for 1 (by at most 1.2 eV, or 11% of that one's binding against free atoms). It found 6 forms that the first hadn't, and missed 3. With a denser mesh (and a metal one layer thicker) or a wider sheet, the binding per atom of 12 clusters of four against free atoms moved by at most 0.09 eV (2%). Heaped less flat moved by at most 0.11 eV (10% of its mean size), but for one case whose new search missed the lowest heap, by 2.0 eV.", "energies_eV": {"heaped less flat, for the whole cluster (positive if flat is lower)": {"r²SCAN+rVV10": 1.28, "RPBE": 0.82, "PBEsol": 1.24}, "binding per atom, against lone adatoms": {"r²SCAN+rVV10": 0.12, "RPBE": 0.06, "PBEsol": 0.15}, "binding of the last atom, against a lone adatom": {"r²SCAN+rVV10": 0.23, "RPBE": 0.12, "PBEsol": 0.27}, "energy per atom over the bulk metal": {"r²SCAN+rVV10": -0.08, "RPBE": -0.26, "PBEsol": -0.07}, "binding per atom, against free atoms": {"r²SCAN+rVV10": 3.9, "RPBE": 2.72, "PBEsol": 3.8}}, "agreement_on_the_sign": {"heaped less flat, for the whole cluster (positive if flat is lower)": "all 3 methods agree", "binding per atom, against lone adatoms": "all 3 methods agree"}, "structures_in_r²SCAN+rVV10": {"surface_cell_ang": [[10.07, 0.0], [0.0, 10.07]], "flat": {"shape": "a line", "raised_atoms": 0, "distances_between_neighbours_ang": [2.69, 2.69], "each_atom's_nearest_in_the_slab_ang": ["Cu 2.52, Cu 2.52, Cu 2.62, Cu 2.62", "Cu 2.60, Cu 2.60, Cu 2.60, Cu 2.60", "Cu 2.52, Cu 2.52, Cu 2.62, Cu 2.62"], "heights_over_the_clean_slab's_highest_atom_but_H_ang": [1.85, 1.93, 1.85], "largest_move_of_a_slab_atom_but_H_ang": 0.1, "bader_charge_e": -0.94, "atoms'_Hirshfeld_moments_muB": [0.0, 0.0, 0.0], "moment_of_the_cell_muB": 0.0, "work_function_eV": 4.69, "binding_within_the_cluster_lifted_off_and_frozen_eV": 3.65, "binding_of_that_frozen_cluster_to_the_slab_eV": 8.05, "distance_to_its_periodic_image_ang": 4.7, "atoms_from_its_middle_ang": ["Au 0.00 2.69 -0.03", "Au 0.00 0.00 0.05", "Au 0.00 -2.69 -0.02"], "nearest_slab_atoms_ang": ["Cu 1.29 -3.81 -1.87", "Cu -1.29 -3.81 -1.87", "Cu 1.29 3.82 -1.87", "Cu -1.29 3.82 -1.87", "Cu -1.31 -1.28 -1.80", "Cu 1.31 -1.28 -1.80", "Cu -1.31 1.28 -1.80", "Cu 1.31 1.28 -1.80"]}, "heaped": {"shape": "planar", "raised_atoms": 1, "distances_between_neighbours_ang": [2.62, 2.62], "each_atom's_nearest_in_the_slab_ang": ["Cu 2.53, Cu 2.54, Cu 2.55, Cu 2.55", "Cu 2.53, Cu 2.54, Cu 2.55, Cu 2.55", "Cu 3.72"], "heights_over_the_clean_slab's_highest_atom_but_H_ang": [1.81, 1.81, 3.72], "largest_move_of_a_slab_atom_but_H_ang": 0.06, "bader_charge_e": -0.77, "atoms'_Hirshfeld_moments_muB": [0.0, 0.0, 0.0], "moment_of_the_cell_muB": 0.0, "work_function_eV": 4.81, "binding_within_the_cluster_lifted_off_and_frozen_eV": 3.77, "binding_of_that_frozen_cluster_to_the_slab_eV": 6.65, "distance_to_its_periodic_image_ang": 8.0, "atoms_from_its_middle_ang": ["Au -1.24 1.29 -0.64", "Au 1.29 -1.24 -0.64", "Au -0.05 -0.05 1.28"], "nearest_slab_atoms_ang": ["Cu -2.52 2.57 -2.40", "Cu 2.58 -2.52 -2.40", "Cu 0.03 0.03 -2.45", "Cu 0.01 -2.53 -2.42", "Cu -2.53 0.01 -2.42", "Cu 0.04 2.59 -2.42", "Cu 2.59 0.04 -2.42"]}}, "lone_adatom": {"binding_against_the_free_atom_eV": {"r²SCAN+rVV10": 3.78, "RPBE": 2.66, "PBEsol": 3.65}, "in_r²SCAN+rVV10": {"each_atom's_nearest_in_the_slab_ang": ["Cu 2.53, Cu 2.53, Cu 2.54, Cu 2.54"], "heights_over_the_clean_slab's_highest_atom_but_H_ang": [1.8], "largest_move_of_a_slab_atom_but_H_ang": 0.06, "bader_charge_e": -0.4, "atoms'_Hirshfeld_moments_muB": [0.0], "moment_of_the_cell_muB": 0.0, "work_function_eV": 4.62}}, "free_atom's_unpaired_electrons": {"r²SCAN+rVV10": 1.0, "RPBE": 1.0, "PBEsol": 1.0}, "bulk_metal_cohesive_energy_eV": {"r²SCAN+rVV10": 3.82, "RPBE": 2.46, "PBEsol": 3.73}, "clean_slab_in_r²SCAN+rVV10": {"work_function_eV": 4.6}, "other_runs": "Those of the lone adatom, the clean slab and the other references are in this pair's record of two atoms, and each smaller cluster's in its own.", "run_times": ["search for a cluster's structures on the learned potential PET-MAD-S v1.6.0 (83 atoms): 324 s on 8 vCPUs (Intel Xeon).", "search for a cluster's structures on the learned potential PET-OMat-S v1.0.0 (83 atoms): 326 s on 8 vCPUs (AMD EPYC).", "r²SCAN+rVV10 points of a first look at a cluster (first steps chosen on PET-MAD-S v1.6.0, corrected to them), in the DFT code, 7 runs (83 atoms): 64 to 238 s each on 8 vCPUs (AMD EPYC 9755, Intel Xeon).", "r²SCAN+rVV10 points of a first look at a cluster (first steps chosen on PET-OMat-S v1.0.0, corrected to them), in the DFT code, 5 runs (83 atoms): 107 to 211 s each on 8 vCPUs (AMD EPYC 9755, Intel Xeon).", "r²SCAN+rVV10 points that relax a cluster, with the search for lower states (first steps chosen on PET-MAD-S v1.6.0, corrected to them), in the DFT code, 2 runs (83 atoms): 535 to 1,556 s each on 16 vCPUs (AMD EPYC, Intel Xeon).", "r²SCAN+rVV10 points that relax a cluster, with the search for lower states (first steps chosen on PET-OMat-S v1.0.0, corrected to them), in the DFT code (83 atoms): 737 s on 16 vCPUs (Intel Xeon).", "RPBE points that relax a cluster, with the search for lower states (first steps chosen on PET-MAD-S v1.6.0, corrected to them), in the DFT code (83 atoms): 313 s on 16 vCPUs (Intel Xeon).", "PBEsol points that relax a cluster, with the search for lower states (first steps chosen on PET-MAD-S v1.6.0, corrected to them), in the DFT code (83 atoms): 378 s on 16 vCPUs (Intel Xeon).", "r²SCAN+rVV10 single points of a cluster lifted off its slab, with the search for lower states, in the DFT code, 2 runs (3 atoms): 29 to 71 s each on 8 vCPUs (AMD EPYC, Intel Xeon).", "RPBE points that relax a cluster, with the search for lower states (first steps chosen on PET-OMat-S v1.0.0, corrected to them), in the DFT code (83 atoms): 310 s on 16 vCPUs (AMD EPYC).", "PBEsol points that relax a cluster, with the search for lower states (first steps chosen on PET-OMat-S v1.0.0, corrected to them), in the DFT code (83 atoms): 1,170 s on 16 vCPUs (Intel Xeon)."]}